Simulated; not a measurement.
{"series": "Covers on the 1.16 nm (100) film of Ir (fcc)", "what_changes": "the element on its upper face, at 6.7 atoms per nm²", "about": "These values are gathered from the members' own records, and the series may have further members that aren't given here. A pair of members is compared in the methods that have both. The methods disagree on it if two put it in opposite orders, each by more than any stated margin, and it's otherwise too close to tell if one is within that margin. Signs are counted likewise. A percentage is null where the mean size is within the margin. Agreement between methods doesn't show that they're right.", "quantities": [{"quantity": "the change in the ballistic conductance along [011], in % of the bare film's", "methods_and_checks": ["Plane-wave DFT in VASP, for perfect, free-standing cuts through the crystal, relaxed in r²SCAN, and scaled to each other method's lattice. The cover has one atom in every 2 repeats of the bare film, or 6.7 per nm². It's perfectly ordered, so it changes the bands but scatters nothing. Its atoms lie 3.9 Å apart, in rows that are 3.9 Å apart and run at 45° to [011] and 0° to [001]. PBEsol+SOC has spin–orbit coupling. Sizes are nominal. The ballistic conductance counts the open channels at 300 K, and isn't a resistivity. It hasn't been checked against measurements."], "members": [{"member": "Cl", "r²SCAN": -32.0, "PBEsol": -33.0, "RPBE": -32.0, "PBEsol+SOC": -25.0}, {"member": "F", "r²SCAN": -32.0, "PBEsol": -32.0, "RPBE": -32.0, "PBEsol+SOC": -25.0}, {"member": "H", "r²SCAN": -20.0, "PBEsol": -20.0, "RPBE": -21.0, "PBEsol+SOC": -17.0}, {"member": "N", "note": "In r²SCAN the cover is unstable to its molecules at this coverage.", "r²SCAN": -29.0, "PBEsol": -26.0, "RPBE": -28.0, "PBEsol+SOC": -21.0}, {"member": "O", "r²SCAN": -26.0, "PBEsol": -27.0, "RPBE": -27.0, "PBEsol+SOC": -27.0}], "agreement": {"margin": 3.0, "all methods": {"on_each_member's_sign": {"agree": 5, "disagree": 0}, "on_each_pair's_order": {"agree": 4, "disagree": 0, "too_close_to_tell": 6}}, "PBEsol against r²SCAN": {"on_each_member's_sign": {"agree": 5, "disagree": 0}, "on_each_pair's_order": {"agree": 6, "disagree": 0, "too_close_to_tell": 4}, "mean_difference": 0.2, "mean_absolute_difference_as_percent_of_the_mean_size": 3.6, "mean_absolute_difference_in_changes_between_members_as_percent_of_their_mean_size": 30.0}, "RPBE against r²SCAN": {"on_each_member's_sign": {"agree": 5, "disagree": 0}, "on_each_pair's_order": {"agree": 6, "disagree": 0, "too_close_to_tell": 4}, "mean_difference": -0.2, "mean_absolute_difference_as_percent_of_the_mean_size": 2.2, "mean_absolute_difference_in_changes_between_members_as_percent_of_their_mean_size": 16.7}, "PBEsol+SOC against r²SCAN": {"on_each_member's_sign": {"agree": 5, "disagree": 0}, "on_each_pair's_order": {"agree": 4, "disagree": 0, "too_close_to_tell": 6}, "mean_difference": 4.8, "mean_absolute_difference_as_percent_of_the_mean_size": 18.7, "mean_absolute_difference_in_changes_between_members_as_percent_of_their_mean_size": 73.3}}}, {"quantity": "the change in the ballistic conductance along [001], in % of the bare film's", "methods_and_checks": ["Plane-wave DFT in VASP, for perfect, free-standing cuts through the crystal, relaxed in r²SCAN, and scaled to each other method's lattice. The cover has one atom in every 2 repeats of the bare film, or 6.7 per nm². It's perfectly ordered, so it changes the bands but scatters nothing. Its atoms lie 3.9 Å apart, in rows that are 3.9 Å apart and run at 45° to [011] and 0° to [001]. PBEsol+SOC has spin–orbit coupling. Sizes are nominal. The ballistic conductance counts the open channels at 300 K, and isn't a resistivity. It hasn't been checked against measurements."], "members": [{"member": "Cl", "r²SCAN": -27.0, "PBEsol": -28.0, "RPBE": -27.0, "PBEsol+SOC": -22.0}, {"member": "F", "r²SCAN": -28.0, "PBEsol": -28.0, "RPBE": -28.0, "PBEsol+SOC": -24.0}, {"member": "H", "r²SCAN": -19.0, "PBEsol": -19.0, "RPBE": -20.0, "PBEsol+SOC": -16.0}, {"member": "N", "note": "In r²SCAN the cover is unstable to its molecules at this coverage.", "r²SCAN": -25.0, "PBEsol": -23.0, "RPBE": -24.0, "PBEsol+SOC": -22.0}, {"member": "O", "r²SCAN": -24.0, "PBEsol": -24.0, "RPBE": -24.0, "PBEsol+SOC": -24.0}], "agreement": {"margin": 3.0, "all methods": {"on_each_member's_sign": {"agree": 5, "disagree": 0}, "on_each_pair's_order": {"agree": 4, "disagree": 0, "too_close_to_tell": 6}}, "PBEsol against r²SCAN": {"on_each_member's_sign": {"agree": 5, "disagree": 0}, "on_each_pair's_order": {"agree": 5, "disagree": 0, "too_close_to_tell": 5}, "mean_difference": 0.2, "mean_absolute_difference_as_percent_of_the_mean_size": 2.4, "mean_absolute_difference_in_changes_between_members_as_percent_of_their_mean_size": 28.6}, "RPBE against r²SCAN": {"on_each_member's_sign": {"agree": 5, "disagree": 0}, "on_each_pair's_order": {"agree": 5, "disagree": 0, "too_close_to_tell": 5}, "mean_difference": 0.0, "mean_absolute_difference_as_percent_of_the_mean_size": 1.6, "mean_absolute_difference_in_changes_between_members_as_percent_of_their_mean_size": 19.0}, "PBEsol+SOC against r²SCAN": {"on_each_member's_sign": {"agree": 5, "disagree": 0}, "on_each_pair's_order": {"agree": 4, "disagree": 0, "too_close_to_tell": 6}, "mean_difference": 3.0, "mean_absolute_difference_as_percent_of_the_mean_size": 12.2, "mean_absolute_difference_in_changes_between_members_as_percent_of_their_mean_size": 52.4}}}]}